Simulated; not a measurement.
{"material": "Pnnm RuSb₂(010) on Fm-3m KCl(100)", "family": "junctions of semiconductors and insulators", "design": {"substrate": "KCl", "film": "RuSb2", "fit": 1}, "method": "One abrupt interface between two stoichiometric slabs in vacuum, at 0 K, with the film strained to the substrate. Indices are on the axes of each space group's standard setting. Each crystal was relaxed beforehand in r²SCAN+rVV10 in VASP. The learned potential PET-MAD ranked its faces and endings, and with D3 chose the arrangement, and but for magnetic metals and some other magnets set the film's thinning and inner displacements and each slab's far face, which DFT holds as they are. r²SCAN+rVV10 in our DFT code (PAW, 480 eV, dipole correction) relaxed up to 6 Å on each side of the interface, and the same atoms of each slab alone, for up to three pairs of endings. The values are those of the pair with the highest work of separation less the cost of its two cuts, which is the potential's less what the bare slabs gain in DFT. Band edges are those of the unstrained bulk crystals in HSE06, plus any spin–orbit shift from r²SCAN in VASP, lined up by the atoms' potentials in each slab's middle, and followed to the interface along any field there.", "check_against_measurements": {"summary": "The valence offsets were compared with published measurements on 103 pairs, whatever face was measured, and the conduction offsets on 40, many of them derived from measured gaps. They were 0.91 and 0.93 eV off (root mean square). Half of the valence offsets were within 0.38 eV, but 19 missed by over 1 eV, and the worst by 3.9 eV. Sorted afterwards, those with a face that is said to be made neutral by a partly filled plane, or with a warning of a field, did no better than predicting no change, and those with a gap of over 6 eV were about 1.2 eV off. The work and the dipole are unchecked. About a fifth of the library was added after this comparison: most of its magnets, ordered alloys and semimetals, every crystal of over 24 atoms, and those with Pr, Nd or a noble gas.", "properties": {"valence offset": {"bar": "missed, with a mean error in a change of 0.92 eV, against a bar of 0.35 and 1.76 for predicting no change", "least_change_taken_as_resolved": "0.95 eV"}, "conduction offset": {"bar": "missed, with a mean error in a change of 0.70 eV, against a bar of 0.35 and 1.42 for predicting no change", "least_change_taken_as_resolved": "0.95 eV"}}}, "known_limit": "Our DFT code often warns that a k-mesh, which is shifted off Γ, lacks the crystal's symmetry. For 107 bulk crystals with that warning, the HSE06 gaps were within 0.1 eV of VASP's. Its effect on the slabs is untested.", "warnings": ["Nothing tests how far the two crystals would react in time, or whether this interface could be grown. Other faces, endings or oxygen contents can give very different values."], "caution": "Some of these results are doubtful; see the notes after them.", "substrate": {"formula": "KCl", "space_group": "Fm-3m", "lattice_lengths_A": [6.24, 6.24, 6.24], "face": "(100)", "cells_in_the_ending": 1, "outer_planes_before_relaxing": "KCl, KCl at 3.1 Å", "on_the_relaxed_bare_face": "each element's outermost atom lies at a depth of 0.0 Å for Cl and 0.0 Å for K", "hse06_gap_eV": 6.59, "r2scan_rvv10_gap_without_spin_orbit_coupling_eV": 5.81, "spin_orbit_coupling_included": false, "bare_ionisation_energy_eV": 7.09, "bare_electron_affinity_eV": 0.5}, "film": {"formula": "RuSb2", "space_group": "Pnnm", "lattice_lengths_A": [5.96, 6.696, 3.201], "face": "(010)", "cells_in_the_ending": 1, "outer_planes_before_relaxing": "Sb, Ru at 0.9 Å, Sb at 1.9 Å", "on_the_relaxed_bare_face": "each element's outermost atom lies at a depth of 0.0 Å for Sb and 1.1 Å for Ru", "note": "The lattice lengths are the unstrained crystal's, and the bare levels the strained film's.", "hse06_gap_eV": 0.52, "r2scan_rvv10_gap_without_spin_orbit_coupling_eV": 0.17, "spin_orbit_coupling_included": true, "bare_ionisation_energy_eV": 5.31, "bare_electron_affinity_eV": 4.79}, "fit": "2 cells of RuSb₂(010) on 2 of KCl(100), with [001] along [001], in 38.9 Å² and 66 atoms; the film is strained by +4.7% and −2.5% in the plane and −1.2% along its normal", "values": {"valence_offset_eV": 2.17, "conduction_offset_eV": -3.9, "work_of_separation_J_per_m2": 0.22, "shortest_distance_across_A": 3.85, "interface_dipole_eV": 0.39, "alignment": "straddling (type I), with the lower conduction edge in RuSb₂ and the higher valence edge in RuSb₂"}, "standard_errors": {}, "definitions": {"valence_offset_eV": "The film's valence edge less the substrate's.", "conduction_offset_eV": "The film's conduction edge less the substrate's.", "work_of_separation_J_per_m2": "The energy to part the interface into two relaxed slabs, with the film still strained.", "shortest_distance_across_A": "The shortest distance between an atom of the substrate and one of the film.", "interface_dipole_eV": "How far joining raises the film's levels against the substrate's, from where a common vacuum level puts them."}, "search": ["the learned potential PET-MAD, with D3's dispersion, relaxed 32 placings, and has a work of separation of 0.25 J/m² for this one", "KCl ends, before relaxing and in one cell of its face, in KCl, KCl at 3.1 Å", "RuSb₂ ends, before relaxing and in one cell of its face, in Sb, Ru at 0.9 Å, Sb at 1.9 Å"], "other_endings": [], "bonding": "shortest distance across 3.85 Å (Sb–Cl, the film's atom first); contacts within 1.17 times their covalent radii and 0.7 Å of both atoms' shortest: Sb–K 10.3 per nm² at 3.86–3.92 Å", "structure": {"cell_A": [[4.413, 4.413, 0.0], [-4.413, 4.413, 0.0], [0.0, 0.0, 53.76]], "symbols": "K Cl K Cl K Cl K Cl K Cl K Cl K Cl K Cl K Cl K Cl K Cl K Cl Sb Ru Sb Sb Ru Sb Sb Ru Sb Sb Ru Sb Sb Ru Sb Sb Ru Sb Sb Ru Sb Sb Ru Sb Sb Ru Sb Sb Ru Sb Sb Ru Sb Sb Ru Sb Sb Ru Sb Sb Ru Sb", "substrate_atoms": 24, "positions_from_the_learned_potential_A": [[2.21, 2.21, 6.61], [4.41, 4.41, 6.58], [-4.41, 4.42, 9.7], [2.21, 2.21, 9.7], [2.21, 2.21, 12.83], [0.0, 0.0, 12.83], [0.0, 0.0, 15.95], [2.21, 2.21, 15.95], [2.2, 2.21, 19.08], [0.0, 8.81, 19.05], [0.03, 8.79, 22.16], [2.17, 2.24, 22.17], [-2.21, 2.21, 6.61], [-0.0, 4.41, 6.58], [0.01, 4.42, 9.7], [-2.2, 2.21, 9.7], [2.21, 6.62, 12.83], [-0.0, 4.41, 12.83], [0.0, 4.41, 15.95], [2.21, 6.62, 15.95], [2.22, 6.61, 19.08], [-0.01, 4.42, 19.07], [-0.03, 4.43, 22.24], [2.25, 6.57, 22.14], [1.57, 5.05, 47.18], [3.96, 4.86, 46.08], [-0.1, 6.72, 45.34], [3.21, 5.61, 43.79], [0.71, 5.9, 42.91], [0.43, 8.39, 41.98], [1.53, 5.08, 40.52], [4.03, 4.79, 39.6], [-0.09, 6.71, 38.68], [3.22, 5.6, 37.21], [0.72, 5.89, 36.29], [0.43, 8.39, 35.37], [1.53, 5.08, 33.9], [4.03, 4.79, 32.98], [-0.09, 6.71, 32.06], [3.22, 5.6, 30.6], [0.73, 5.88, 29.67], [0.44, 8.38, 28.79], [1.55, 5.07, 27.24], [4.1, 4.72, 26.49], [-0.12, 6.72, 25.43], [-0.64, 2.85, 47.18], [1.76, 2.65, 46.08], [-2.31, 4.52, 45.34], [1.0, 3.41, 43.79], [-1.49, 3.69, 42.91], [-1.78, 6.19, 41.98], [-0.67, 2.88, 40.52], [1.82, 2.58, 39.6], [-2.3, 4.5, 38.68], [1.01, 3.39, 37.21], [-1.49, 3.68, 36.29], [-1.78, 6.19, 35.37], [-0.67, 2.88, 33.9], [1.82, 2.58, 32.98], [-2.3, 4.5, 32.06], [1.01, 3.39, 30.6], [-1.48, 3.67, 29.67], [-1.77, 6.17, 28.8], [-0.66, 2.86, 27.24], [1.89, 2.52, 26.51], [-2.32, 4.53, 25.42]], "relaxed_positions_A": [[2.21, 2.21, 6.61], [4.41, 4.41, 6.58], [-4.41, 4.42, 9.7], [2.21, 2.21, 9.7], [2.21, 2.21, 12.83], [0.0, 0.0, 12.83], [0.0, 0.0, 15.95], [2.21, 2.21, 15.95], [2.19, 2.22, 19.07], [0.01, 8.82, 19.05], [0.01, 8.81, 22.14], [2.14, 2.26, 22.19], [-2.21, 2.21, 6.61], [-0.0, 4.41, 6.58], [0.01, 4.42, 9.7], [-2.2, 2.21, 9.7], [2.21, 6.62, 12.83], [0.0, 4.41, 12.83], [0.0, 4.41, 15.95], [2.21, 6.62, 15.95], [2.21, 6.61, 19.07], [-0.02, 4.43, 19.08], [-0.04, 4.45, 22.21], [2.24, 6.58, 22.18], [1.6, 5.03, 47.16], [3.99, 4.83, 46.07], [-0.07, 6.7, 45.33], [3.24, 5.59, 43.77], [0.74, 5.87, 42.9], [0.46, 8.37, 41.97], [1.56, 5.06, 40.51], [4.06, 4.76, 39.58], [-0.06, 6.68, 38.66], [3.25, 5.57, 37.2], [0.75, 5.86, 36.28], [0.46, 8.37, 35.35], [1.56, 5.06, 33.89], [4.06, 4.76, 32.96], [-0.06, 6.68, 32.04], [3.25, 5.57, 30.58], [0.75, 5.86, 29.65], [0.47, 8.34, 28.75], [1.54, 5.07, 27.23], [4.1, 4.72, 26.49], [-0.14, 6.73, 25.4], [-0.61, 2.82, 47.16], [1.79, 2.63, 46.07], [-2.28, 4.49, 45.33], [1.03, 3.38, 43.77], [-1.46, 3.67, 42.9], [-1.75, 6.16, 41.97], [-0.64, 2.85, 40.51], [1.85, 2.56, 39.58], [-2.27, 4.47, 38.66], [1.04, 3.36, 37.2], [-1.46, 3.66, 36.28], [-1.75, 6.16, 35.35], [-0.64, 2.85, 33.89], [1.85, 2.56, 32.96], [-2.27, 4.47, 32.04], [1.04, 3.36, 30.58], [-1.45, 3.65, 29.65], [-1.74, 6.14, 28.76], [-0.67, 2.87, 27.23], [1.88, 2.52, 26.52], [-2.32, 4.54, 25.39]], "largest_force_eV_per_A": 0.028}, "notes_on_the_results": {"warnings": ["The joined cell has next to no gap in r²SCAN, so the offsets depend on how the states there are filled."]}, "run_times": ["structure search with the learned potential PET-MAD and D3 (66 atoms): 109 s on 16 vCPUs (AMD EPYC).", "r²SCAN+rVV10 potentials and edges of a bulk crystal in our DFT code, 2 runs (2 to 6 atoms): 5 to 8 s each on 16 vCPUs (AMD EPYC).", "HSE06 band edges of a bulk crystal in our DFT code, 2 runs (2 to 6 atoms): 7 to 38 s each on 16 vCPUs (AMD EPYC, Intel Xeon).", "r²SCAN+rVV10 relaxation of a slab in our DFT code, 3 runs (24 to 66 atoms): 28 to 259 s each on 16 vCPUs (Intel Xeon).", "r²SCAN+rVV10 single point of a slab in our DFT code, 3 runs (24 to 66 atoms): 17 to 92 s each on 16 vCPUs (Intel Xeon)."]}